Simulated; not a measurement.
{"series": "Single impacts of Ar at 48 eV on graphite(0001), along the normal", "what_changes": "the aim", "about": "These values are gathered from the members' own records, and the series may have further members that aren't given here. A pair of members is compared in the methods that have both. The methods disagree on it if two put it in opposite orders, each by more than any stated margin, and it's otherwise too close to tell if one is within that margin. Signs are counted likewise. A percentage is null where the mean size is within the margin. Agreement between methods doesn't show that they're right.", "quantities": [{"quantity": "the share of its energy that the projectile takes away, in %", "methods_and_checks": ["Each value is from one trajectory of a neutral atom into a slab at rest, by Born–Oppenheimer dynamics in VASP in the functional that is named. In r²SCAN this method passed our check against measured scattering and trapping of noble gases on graphite, which doesn't test damage or sputtering. The periodic cells are small, which can change what leaves and the damage. Such cells were tested against much larger ones with Ar, on a learned potential. Where either cell lost an atom off its top, both lost as many in about 70%. The counts of broken bonds differed by 28% of their mean. Bonds are judged by distance."], "members": [{"member": "a point 0.1 Å from the highest C atom", "note": "Nothing else leaves within 380 fs. No bond is left broken or new. Its own record lists a doubt."}, {"member": "a point 0.1 Å from the middle of the widest gap between the top atoms", "note": "Nothing else leaves within 261 fs. No bond is left broken or new. Its own record lists a doubt."}, {"member": "point 1 of an evenly scattered sequence", "note": "Nothing else leaves within 387 fs. No bond is left broken or new. Its own record lists a doubt."}, {"member": "point 2 of an evenly scattered sequence", "note": "Nothing else leaves within 262 fs. No bond is left broken or new. Its own record lists a doubt."}]}, {"quantity": "the projectile's greatest depth beneath the host's highest atom, in Å", "methods_and_checks": ["Each value is from one trajectory of a neutral atom into a slab at rest, by Born–Oppenheimer dynamics in VASP in the functional that is named. In r²SCAN this method passed our check against measured scattering and trapping of noble gases on graphite, which doesn't test damage or sputtering."], "members": [{"member": "a point 0.1 Å from the highest C atom", "note": "Its own record lists a doubt.", "r²SCAN": -0.03}, {"member": "a point 0.1 Å from the middle of the widest gap between the top atoms", "note": "Its own record lists a doubt.", "r²SCAN": -0.21}, {"member": "point 1 of an evenly scattered sequence", "note": "Its own record lists a doubt.", "r²SCAN": 0.52, "PBEsol": 1.06}, {"member": "point 2 of an evenly scattered sequence", "note": "Its own record lists a doubt.", "r²SCAN": 0.12}]}, {"quantity": "the greatest kinetic energy of any of the slab's atoms, in eV", "methods_and_checks": ["Each value is from one trajectory of a neutral atom into a slab at rest, by Born–Oppenheimer dynamics in VASP in the functional that is named. In r²SCAN this method passed our check against measured scattering and trapping of noble gases on graphite, which doesn't test damage or sputtering."], "members": [{"member": "a point 0.1 Å from the highest C atom", "note": "Its own record lists a doubt.", "r²SCAN": 15.12}, {"member": "a point 0.1 Å from the middle of the widest gap between the top atoms", "note": "Its own record lists a doubt.", "r²SCAN": 3.67}, {"member": "point 1 of an evenly scattered sequence", "note": "Its own record lists a doubt.", "r²SCAN": 8.22, "PBEsol": 8.41}, {"member": "point 2 of an evenly scattered sequence", "note": "Its own record lists a doubt."}]}, {"quantity": "the potential energy at the step with the greatest force on the projectile, in eV", "methods_and_checks": ["Single points in VASP on structures from one r²SCAN trajectory for each member, counted from the slab at rest and the projectile far away. All the methods share those structures, and what an impact leaves is partly chance, so their agreement doesn't make a jump between members a trend. No such energy has been checked against a measurement."], "members": [{"member": "a point 0.1 Å from the highest C atom", "note": "Its own record lists a doubt.", "r²SCAN": 21.99, "r²SCAN+rVV10": 21.79, "PBEsol": 20.77, "RPBE": 22.33}, {"member": "a point 0.1 Å from the middle of the widest gap between the top atoms", "note": "Its own record lists a doubt.", "r²SCAN": 22.14, "r²SCAN+rVV10": 21.94, "PBEsol": 20.6, "RPBE": 22.14}, {"member": "point 1 of an evenly scattered sequence", "note": "Its own record lists a doubt.", "r²SCAN": 21.1, "r²SCAN+rVV10": 20.9, "PBEsol": 19.84, "RPBE": 21.37}, {"member": "point 2 of an evenly scattered sequence", "note": "Its own record lists a doubt.", "r²SCAN": 21.97, "r²SCAN+rVV10": 21.78, "PBEsol": 20.75, "RPBE": 22.31}], "agreement": {"margin": 0.2, "all methods": {"on_each_member's_sign": {"agree": 4, "disagree": 0}, "on_each_pair's_order": {"agree": 3, "disagree": 0, "too_close_to_tell": 3}}, "r²SCAN+rVV10 against r²SCAN": {"on_each_member's_sign": {"agree": 4, "disagree": 0}, "on_each_pair's_order": {"agree": 3, "disagree": 0, "too_close_to_tell": 3}, "mean_difference": -0.197, "mean_absolute_difference_as_percent_of_the_mean_size": 0.9, "mean_absolute_difference_in_changes_between_members_as_percent_of_their_mean_size": 1.0}, "PBEsol against r²SCAN": {"on_each_member's_sign": {"agree": 4, "disagree": 0}, "on_each_pair's_order": {"agree": 3, "disagree": 0, "too_close_to_tell": 3}, "mean_difference": -1.31, "mean_absolute_difference_as_percent_of_the_mean_size": 6.0, "mean_absolute_difference_in_changes_between_members_as_percent_of_their_mean_size": 31.8}, "RPBE against r²SCAN": {"on_each_member's_sign": {"agree": 4, "disagree": 0}, "on_each_pair's_order": {"agree": 3, "disagree": 0, "too_close_to_tell": 3}, "mean_difference": 0.237, "mean_absolute_difference_as_percent_of_the_mean_size": 1.1, "mean_absolute_difference_in_changes_between_members_as_percent_of_their_mean_size": 34.7}}}]}